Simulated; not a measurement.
{"formula": "Ba2Ir2Sn2B", "space_group": "C2/m", "property": "Bader charges", "method": {"name": "r²SCAN, with Bader's analysis of the density", "program": "our DFT code", "known_error": "In our tests on over 100 crystals, our DFT code's and VASP's mean charges of an element differed by 0.01 e in the median, and by about 0.3 e at most, in perchlorates, where our DFT code's match a calculation with all the electrons."}, "notes": ["A Bader charge is not an oxidation state: in a salt it's usually smaller, and in an alloy it also counts how the atoms share the space.", "Our own script averages the atoms' charges, and gives any maximum of the density on a bond between two like atoms of a non-metal or metalloid to those atoms.", "Electrons between the atoms, as in an electride, count as an atom's unless the density has a maximum there.", "The values leave out spin–orbit coupling."], "structure": {"cell": {"a": 12.438, "b": 4.611, "c": 8.152, "beta": 128.24}, "sites": [["Ba", "4i", 0.4429, 0, 0.6972], ["Ir", "4i", 0.1803, 0, 0.072], ["Sn", "4i", 0.1907, 0, 0.7573], ["B", "2a", 0, 0, 0]], "relaxed_in": "r²SCAN", "starting_structure": "a guess, made by putting other elements into another crystal's structure, and relaxing or resizing it with learned potentials"}, "values": {"mean_charges_e": {"Ba": 1.3, "Ir": -1.37, "Sn": -0.07, "B": 0.28}, "mean_basin_volumes_Å3": {"Ba": 28.0, "Ir": 28.7, "Sn": 29.5, "B": 11.2}}, "ground_state": {"method": "r²SCAN", "program": "our DFT code", "energy_above_hull_meV_per_atom": 0, "magnetic_order": "none"}, "run_times": {"this_property": ["Our DFT code, r²SCAN single point with Bader charges (7 atoms, 480 k-points): 12 s on 16 vCPUs (AMD EPYC)."]}}